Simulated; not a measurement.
{"property": "migration barrier, by several methods", "host": "InP", "host_structure": "zinc-blende", "defect": "interstitial Pd", "charge": 0, "unpaired_electrons": 0, "definition": "The highest point of the lowest path that was found on which the guest can travel without end in at least one direction, counted from the defect's lowest form (a form is a relaxed local minimum), at a fixed charge and spin. As for diffusion in equilibrium, the path needn't pass through that form, though a guest that starts there has to get out of it first. The guest may take a host atom's site while that atom stays beside it (within 3.3 Å for the lowest form, unless the path has a lower one, and about 4.7 Å on the way, or 0.3 Å more in the larger cell). It leaves out the energy to form the defect, and any trapping at others. That path is r²SCAN's, for travel in all three dimensions. A rough first look in r²SCAN tried the charges +2, +1 and 0, and set aside +2, for which it had no lowest form that held its carriers. This one was taken as the lowest of the rest over part of the gap. It needn't be the stable one at a given Fermi level.", "in_every_method": "The structures are r²SCAN's, in fixed supercells on the host's r²SCAN lattice, and the other methods' values are at those. A method shares the doubts of those that it builds on. There is no zero-point, thermal or spin–orbit term, and the two functionals have no added dispersion term. The values are for supercells with no spin polarisation, and a state with opposite moments on two parts of the defect can be lower.", "check_against_measurements": "The measured barriers were of guests and vacancies, mostly in silicon, all under 2.1 eV, and none of a halogen. RPA+ and CCSD(T) came no nearer than r²SCAN. The search can miss a lower form or path, which no later method would mend, and a measured barrier can include trapping or be along a harder direction.", "methods": [{"method": "r²SCAN", "program": "dft", "how": "Plane-wave PAW DFT, on the host's r²SCAN lattice, with the supercell fixed and all atoms free. Forms were relaxed from many starts and joined by climbing-image elastic bands, in r²SCAN at 420 eV, in 64 sites with 2×2×2 k-points. The search then went on from its low forms and hops in 216 sites with one mean-value k-point. In all it took 40 relaxations and 21 bands in r²SCAN. r²SCAN's barrier is from single points on the deciding structures, at 520 eV with 2×2×2 k-points. Those runs were made earlier, and aren't among the times below.", "known_error": "It missed 20 measured barriers in covalent semiconductors by 0.11 eV on average (at worst 0.75 too low).", "barrier_eV": 0.58}, {"method": "HSE06", "program": "dft", "how": "r²SCAN's value, plus the change from r²SCAN to HSE06 in self-consistent single points, in 64 sites at 520 eV with 2×2×2 k-points.", "known_error": "It missed 20 measured barriers in covalent semiconductors by 0.14 eV on average (at worst 0.76 too low).", "barrier_eV": 0.58}, {"method": "RPA+ on r²SCAN's orbitals", "program": "dft", "how": "r²SCAN's value, plus the change from r²SCAN to exact exchange with random-phase correlation and a local short-range correction, evaluated once on r²SCAN's orbitals. That is for the whole cell of 64 sites at 500 eV, without the cores' correlation, at the one k-point (½, ½, 0).", "known_error": "It missed 19 measured barriers in covalent semiconductors by 0.11 eV on average (at worst 0.78 too low). Another k-point moved its change by up to 0.24 eV in a test with a small gap, and by 0.03 or less in four others.", "barrier_eV": 0.54, "each_run_with_its_scf": ["19.8 minutes on 32 vCPUs, with 20 GiB", "53.3 minutes on 32 vCPUs, with 20 GiB"]}, {"method": "RPA+ on HSE06's orbitals", "program": "dft", "how": "HSE06's value, plus the change from HSE06 to exact exchange with random-phase correlation and a local short-range correction, evaluated once on HSE06's orbitals. That is for the whole cell of 64 sites at 500 eV, without the cores' correlation, at the one k-point (½, ½, 0).", "known_error": "It missed 20 measured barriers in covalent semiconductors by 0.11 eV on average (at worst 0.77 too low). Other k-points moved its change by up to 0.05 eV in five hops in Si and Ge.", "barrier_eV": 0.55, "each_run_with_its_scf": ["24.2 minutes on 32 vCPUs, with 28 GiB", "24.9 minutes on 32 vCPUs, with 28 GiB"]}, {"method": "CCSD(T) embedded in RPA+", "program": "dft", "how": "The value in RPA+ on HSE06's orbitals, plus the change when coupled cluster with singles, doubles and perturbative triples replaces it for 82 electrons on and around 1 Pd, 3 P and 4 In, in the same cell and at the same k-point. It keeps about 8 to 11 virtual natural orbitals for each occupied one, with an MP2 correction for more. The rest of the crystal stays in RPA+.", "known_error": "It missed 20 measured barriers in covalent semiconductors by 0.11 eV on average (at worst 0.73 too low). A larger region or more virtual orbitals moved it by up to 0.03 eV in five simple closed-shell hops.", "doubts": ["Some of these results are doubtful; see the notes after them."], "barrier_eV": 0.68, "each_run_with_its_scf_and_rpa": ["70.0 minutes on 60 vCPUs, with 57 GiB", "107.8 minutes on 60 vCPUs, with 57 GiB"], "notes_on_the_results": {"doubts": ["The region's orbitals weren't clearly set apart from the rest in both structures, so the two regions may not be alike."]}}], "warnings_in_those_runs": {"correlation_precision": "With these settings, the correlated method runs partly below double precision."}, "structures": {"about": "r²SCAN's places in the smaller cell, in Å, of the atoms near the change, at the minimum and then at the saddle, where like atoms are paired by nearness. The saddle needn't lie beside the minimum, so the arrows needn't show a single hop, and an atom's periodic image may be nearer to the guest than the place that is shown. A star marks CCSD(T)'s region.", "unit_cell_ang": [[5.907, 0.0, 0.0], [0.0, 5.907, 0.0], [0.0, 0.0, 5.907]], "supercell_ang": [[0.0, 0.0, 11.814], [11.814, 0.0, 0.0], [0.0, 11.814, 0.0]], "atoms": ["Pd* 0.00 0.00 0.00 → 1.11 -1.10 0.70", "P* 1.13 -1.14 -1.90 → 1.11 -1.11 -1.81", "P* 1.13 1.90 1.14 → 1.15 1.85 1.10", "P* -1.90 -1.14 1.14 → -1.86 -1.15 1.10", "In* 2.67 0.37 -0.37 → 2.75 0.53 -0.48", "In* -0.38 -2.67 -0.37 → -0.53 -2.75 -0.47", "In* -0.38 0.37 2.67 → -0.36 0.35 2.59", "In* 2.57 -2.58 2.58 → 2.56 -2.57 2.59", "P 4.08 -1.12 1.12 → 4.07 -1.07 1.10", "P 1.11 -4.09 1.12 → 1.07 -4.08 1.10", "P -1.84 1.84 -1.84 → -1.85 1.84 -1.83"]}, "run_times": ["r²SCAN single point, in the DFT code, 2 runs (65 atoms): 29 to 31 s each on 16 vCPUs (AMD EPYC).", "HSE06 single point, in the DFT code, 2 runs (65 atoms): 171 to 174 s each on 16 vCPUs (AMD EPYC).", "RPA+ single point on r²SCAN's orbitals, in the DFT code, 2 runs (65 atoms): 1,190 to 3,201 s each on 32 vCPUs (AMD EPYC, Intel Xeon).", "RPA+ single point on HSE06's orbitals, in the DFT code, 2 runs (65 atoms): 1,454 to 1,496 s each on 32 vCPUs (AMD EPYC).", "CCSD(T) within RPA+ single point on HSE06's orbitals, in the DFT code, 2 runs (65 atoms): 4,204 to 6,472 s each on 60 vCPUs (AMD EPYC, Intel Xeon)."]}